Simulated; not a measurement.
{"formula": "Ta3WMn8", "space_group": "P1", "property": "magnetic ground state among collinear orders", "method": {"name": "r²SCAN", "program": "dft", "known_error": "On metals of V to Ni other than oxides and halides in our tests, it told rightly whether a magnet has a net moment or is an antiferromagnet in 82 of 96, made strong magnets' net moments 14% too large on average, and gave moments to 13 of 22 that have no magnetic order. Its competing phases and elements may have used any of our builds. Put on one zero, their energies agreed within 0.13 meV per atom in nine of ten, but about one magnetic run in fifty ended in another state."}, "notes": ["The moments are spins alone, and a site's is that within a sphere whose radius is about 0.4 of its atom's shortest bond.", "A label such as Mn6 counts that element's sites, in the structure's order.", "The values with spin–orbit coupling rest on a further run, with no atom moved and the spins started along c. All the others leave it out.", "The polarisation is averaged over about 0.1 eV.", "Moments that are too large can reverse the polarisation's sign, as they do in iron.", "In our tests r²SCAN made most magnetic metals' net moments too large, a few by over half. A weak moment can be several times too large, and even a large one may not be real."], "caution": "Some of these results are doubtful; see the notes after them.", "structure": {"cell": {"a": 4.911, "b": 4.914, "c": 7.967, "alpha": 89.97, "beta": 89.89, "gamma": 60.07}, "sites": [["Ta", "1a", 0, 0, 0], ["Ta", "1a", 0, 0, 0.3748], ["Ta", "1a", 0.3338, 0.3323, 0.5106], ["W", "1a", 0.33, 0.3357, 0.8769], ["Mn", "1a", 0.0485, 0.478, 0.1884], ["Mn", "1a", 0.3412, 0.8149, 0.6905], ["Mn", "1a", 0.5197, 0.9925, 0.1908], ["Mn", "1a", 0.5236, 0.4836, 0.1895], ["Mn", "1a", 0.6669, 0.6666, 0.9404], ["Mn", "1a", 0.6707, 0.663, 0.4399], ["Mn", "1a", 0.8492, 0.8116, 0.691], ["Mn", "1a", 0.8533, 0.2887, 0.691]], "relaxed_in": "r²SCAN", "starting_structure": "a guess, made by putting other elements into another crystal's structure, and relaxing or resizing it with learned potentials"}, "values": {"magnetic_order": "ferrimagnetic", "kind_of_order_is_decided_in_this_method": true, "net_moment_μB_per_formula_unit": 1.56, "magnetisation_T": 0.11, "site_moments_μB": {"Mn6": 2.75, "Mn5": 2.82, "Mn1": 2.76, "Mn3": -2.42, "Mn4": -2.36, "Mn2": -2.38, "Mn8": 2.75, "Mn7": -2.32}, "spin_polarisation_at_fermi_level_percent": 22, "with_spin_orbit": {"sizes_of_spin_moments_μB": {"Mn": {"from": 2.32, "to": 2.81}}, "net_spin_moment_μB_per_formula_unit": 1.56}, "without_it_on_the_same_k_points": {"sizes_of_spin_moments_μB": {"Mn": {"from": 2.32, "to": 2.82}}, "net_spin_moment_μB_per_formula_unit": 1.54}, "list_of_orders": [{"order": "spins opposed in none of the Mn–Mn pairs at 2.40 Å, all at 2.43 Å, none at 4.17 Å and all at 4.21 Å", "energy_meV_per_magnetic_atom": 0}, {"order": "spins opposed in 1/3 of the Mn–Mn pairs at 2.40 Å, 5/6 at 2.43 Å, 1/3 at 4.17 Å and 5/6 at 4.21 Å", "energy_meV_per_magnetic_atom": 6.7}, {"order": "spins opposed in none of the Mn–Mn pairs at 2.40 Å, 3/4 at 2.43 Å, half at 4.17 Å and 3/4 at 4.21 Å", "energy_meV_per_magnetic_atom": 10.8}, {"order": "spins opposed in 2/3 of the Mn–Mn pairs at 2.40 Å, 2/3 at 2.43 Å, 2/3 at 4.17 Å and 2/3 at 4.21 Å", "energy_meV_per_magnetic_atom": 12.7}, {"order": "the ground state's order (spins opposed in 2/3 of the Mn–Mn pairs at 2.40 Å, 2/3 at 2.43 Å, 1/3 at 4.17 Å and 2/3 at 4.21 Å)", "energy_meV_per_magnetic_atom": 16.2}]}, "ground_state": {"method": "r²SCAN", "program": "dft", "energy_above_hull_meV_per_atom": 46}, "notes_on_the_results": {"notes": ["By their coarse meshes of k-points, the list's energies can be several meV off.", "The crystal's relaxation began in space group P3m1 with 12 atoms in the primitive cell, and didn't keep that symmetry.", "Spins are opposed in all of the Mn1–Mn4 pairs at 2.35 Å and in all of the Mn1–Mn3 pairs at 2.35 Å.", "This is the lowest state found from 57 collinear starts. The list's distances and energies, per Mn, are from rougher runs with fewer k-points, on the structure relaxed from parallel spins. With the two compared states relaxed and with the full k-points, this state lies 27 meV per Mn below the state that parallel spins led to. The order that is lowest in the list ends 27 meV per Mn above this one. Some spins of a parallel start turned over by themselves, so there is no relaxed parallel state to compare with. The list leaves out further states, from +14.9 up.", "This order ends lower than in the list, after a relaxation that strains the crystal by up to 2.0% and shifts atoms by up to 0.13 Å."]}}